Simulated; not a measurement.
{"formula": "Ca2CuGa7", "space_group": "P4mm", "property": "plasma frequency and Fermi velocity", "method": {"name": "r²SCAN", "program": "The DFT code and BoltzTraP2 26.3.1", "known_error": "In our tests on 28 metals, its plasma frequencies missed the measured ones by 13% in the median and were mostly too high, most of all in the magnets Fe and FeSn, at 1.7 and 2.6 times the measured."}, "notes": ["BoltzTraP2 interpolated the bands from 1768 irreducible k-points. The sums over the Fermi surface are at 300 K, without spin–orbit coupling. The plasma frequency is Drude's, unscreened. All electrons are taken to have one mean free path λ, which isn't calculated. Correlations that make electrons heavier are left out."], "caution": "The crystal's structure or ground state is in some doubt; see the notes after the results.", "structure": {"cell": {"a": 4.146, "c": 10.996}, "sites": [["Ca", "1a", 0, 0, 0], ["Ca", "1b", 0.5, 0.5, 0.4883], ["Cu", "1a", 0, 0, 0.3768], ["Ga", "1a", 0, 0, 0.5947], ["Ga", "1b", 0.5, 0.5, 0.1073], ["Ga", "1b", 0.5, 0.5, 0.8827], ["Ga", "2c", 0.5, 0, 0.2522], ["Ga", "2c", 0.5, 0, 0.7415]], "relaxed_in": "r²SCAN", "starting_structure": "a guess, made by putting other elements into another crystal's structure, and relaxing or resizing it with learned potentials"}, "values": {"plasma_frequency_eV": 5.06, "rms_fermi_velocity_1e5_m_per_s": 9.63, "resistivity_times_mean_free_path_1e-16_ohm_m2": 19.6, "lowest_plasma_frequency_eV": 2.07, "highest_plasma_frequency_eV": 6.02, "resistivity_times_mean_free_path_along_best_axis_1e-16_ohm_m2": 14.1, "resistivity_times_mean_free_path_along_worst_axis_1e-16_ohm_m2": 88.3}, "ground_state": {"method": "r²SCAN", "program": "dft", "energy_above_hull_meV_per_atom": 0, "magnetic_order": "none"}, "notes_on_the_results": {"notes": ["The plasma frequency is 6.02 eV in the ab plane and 2.07 along c, with a root mean square of 5.06. On their own k-mesh, these sums have 0.20 states per eV and atom at the Fermi level.", "The resistivity times λ is 14.1 × 10⁻¹⁶ Ω m² in the ab plane and 88.3 along c, with a harmonic mean of 19.6.", "The remaining notes are on the crystal's structure and ground state.", "Learned potentials relaxed some other structures of this formula and put them higher, and DFT didn't calculate them, so one may still be lower."]}, "run_times": {"this_property": ["r²SCAN single point with band energies (10 atoms, 256 k-points, bands at 50 k-points): 22 s on 4 vCPUs (AMD EPYC).", "r²SCAN single point with band energies, 8 runs (10 atoms, 256 k-points): from 14 s (bands at 276 k-points) to 51 s (bands at 1,768 k-points) on 16 vCPUs (AMD EPYC), summing to 3.8 min.", "BoltzTraP2, band interpolation and Boltzmann transport, 5 runs (10 atoms, 5 bands): from 9 s (50 irreducible k-points) to 36 s (1,768 irreducible k-points) on 4 vCPUs (AMD EPYC), summing to 79 s.", "Together these used 67 vCPU-minutes."]}}